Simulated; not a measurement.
{"formula": "Be3P2", "space_group": "P4_2/nmc", "property": "lattice thermal conductivity", "of": {"temperature_K": 600}, "method": {"name": "the phonons' Boltzmann equation with three-phonon, four-phonon and isotope scattering, and wave-like tunnelling between branches, on forces from r²SCAN", "program": "The DFT code, phono3py 4.13 and FourPhonon 1.3, with our own scripts for the force constants", "known_error": "In our test of r²SCAN near 300 K on 44 crystals that are bonded in three dimensions, it lay typically 13% above single crystals' measured values and 50% above polycrystals', and one in ten was off by a factor of 2."}, "notes": ["The conductivity is a mean over directions, for the perfect lattice as it is at 0 K, whether or not that survives to this temperature.", "The force constants were fitted to the forces in 36 randomly displaced supercells, with Born charges found by perturbation theory with r²SCAN.", "The strongest bonds set the cubic forces' share, which says little of a loosely held atom.", "The carriers' medians are weighted by the heat that each mode carries, and that of the free path needn't be the product of the other two. These medians follow whichever modes still carry the heat, so more scattering can raise them.", "Branches are counted from the lowest at each wavevector.", "The phonons' mesh has 125 wavevectors, and a listed mode's share of the heat is that of all its equivalent wavevectors together. The modes nearest Γ also stand for the longer waves that the mesh misses, so their shares, and those of the lowest frequencies, depend on the mesh.", "Tunnelling between branches is in the conductivity, and is left out of the shares of the heat and of the medians.", "An element's sites are numbered in the order in which the structure lists them.", "Wavevectors q are in the reciprocal axes of the conventional cell.", "The remaining notes are on the crystal's structure and ground state.", "The gap in r²SCAN is typically 20 to 30% too narrow, by our tests."], "caution": "The crystal's structure or ground state is in some doubt; see the notes after the results.", "values": {"conductivity_W_per_m_K": 7.9, "conductivity_by_axis_W_per_m_K": {"a": 8.5, "b": 8.5, "c": 6.5}, "isotopically_pure_conductivity_W_per_m_K": 7.9, "conductivity_in_100_nm_grains_W_per_m_K": 6.1, "conductivity_by_axis_within_one_100_nm_grain_W_per_m_K": {"a": 6.7, "b": 6.7, "c": 5.0}, "frequency_below_which_heat_is_carried_in_100_nm_grains_cm-1": {"50%": 127, "90%": 227}, "percent_of_heat_by_the_lowest_three_branches_in_100_nm_grains": 45, "lattice_thermal_diffusivity_mm2_per_s": 2.7, "isochoric_heat_capacity_MJ_per_m3_K": 2.91, "heat_carriers": {"median_free_path_nm": 20, "median_speed_km_per_s": 4.7, "median_lifetime_ps": 3.8, "percent_of_heat_capacity_that_carries_half_the_heat": 1.0}, "frequency_below_which_heat_is_carried_cm-1": {"50%": 111, "90%": 219}, "percent_of_heat_by_frequency_cm-1": {"0 to 50": 10, "50 to 75": 14, "75 to 100": 18, "100 to 125": 18, "125 to 150": 14, "150 to 175": 7, "175 to 200": 6, "200 to 225": 6, "225 to 250": 4, "over 250": 5}, "percent_of_heat_by_branch": {"1": 26, "2": 18, "3": 11, "4": 5, "5": 3, "6": 2, "7 to 120": 34}, "modes_that_carry_the_most_heat": [{"branch": 1, "at": "q = (1/5, 0, 0)", "equivalent_wavevectors": 4, "frequency_cm-1": 45, "speed_km_per_s": 4.7, "lifetime_ps": 39, "percent_of_heat": 6.9}, {"branch": 2, "at": "q = (1/5, 0, 1/5)", "equivalent_wavevectors": 8, "frequency_cm-1": 60, "speed_km_per_s": 4.8, "lifetime_ps": 14, "percent_of_heat": 4.2}, {"branch": 1, "at": "q = (1/5, 0, 1/5)", "equivalent_wavevectors": 8, "frequency_cm-1": 58, "speed_km_per_s": 4.6, "lifetime_ps": 15, "percent_of_heat": 4.0}, {"branch": 4, "at": "q = (1/5, 0, 1/5)", "equivalent_wavevectors": 8, "frequency_cm-1": 109, "speed_km_per_s": 9.0, "lifetime_ps": 3.4, "percent_of_heat": 3.4}, {"branch": 1, "at": "q = (1/5, 1/5, 1/5)", "equivalent_wavevectors": 8, "frequency_cm-1": 77, "speed_km_per_s": 5.4, "lifetime_ps": 10, "percent_of_heat": 3.2}, {"branch": 3, "at": "q = (1/5, 0, 0)", "equivalent_wavevectors": 4, "frequency_cm-1": 88, "speed_km_per_s": 8.9, "lifetime_ps": 4.9, "percent_of_heat": 3.0}, {"branch": 2, "at": "q = (1/5, 0, 0)", "equivalent_wavevectors": 4, "frequency_cm-1": 58, "speed_km_per_s": 6.2, "lifetime_ps": 9.4, "percent_of_heat": 2.9}, {"branch": 3, "at": "q = (0, 0, 1/5)", "equivalent_wavevectors": 2, "frequency_cm-1": 56, "speed_km_per_s": 8.5, "lifetime_ps": 15, "percent_of_heat": 2.6}], "heat_capacity_weighted_anharmonic_linewidth_percent_of_frequency": 2.9, "cubic_forces_at_classical_thermal_displacements_percent_of_harmonic": 29, "four_phonon_percent_of_heat_carrying_phonons_scattering": 14, "tunnelling_percent_of_conductivity": 15}, "structure": {"origin_choice": 2, "cell": {"a": 7.184, "c": 10.239}, "sites": [["Be", "8g", 0.25, 0.0096, 0.1302], ["Be", "8g", 0.25, 0.5013, 0.3806], ["Be", "8g", 0.25, 0.5103, 0.8704], ["P", "4c", 0.75, 0.25, 0.5022], ["P", "4d", 0.25, 0.25, 0.4948], ["P", "8f", -0.0001, 1.0001, 0.25]], "relaxed_in": "r²SCAN", "starting_structure": "a guess, made by putting other elements into another crystal's structure, and relaxing or resizing it with learned potentials"}, "ground_state": {"method": "r²SCAN", "program": "dft", "energy_above_hull_meV_per_atom": 0, "magnetic_order": "none"}, "notes_on_the_results": {"notes": ["The conductivity would be 16% higher without four-phonon scattering, and unchanged in the relaxation-time approximation.", "Our own correction for the longest sound waves, which phono3py's mesh samples poorly, gives 13% of the conductivity.", "The grains' walls are taken to scatter every phonon. The conductivity in grains includes 1.2 W/(m K) of tunnelling, which was calculated again with the walls' scattering added to the modes' widths. The values by axis within one grain include tunnelling.", "Tunnelling isn't calculated again for the mean values without four-phonon scattering and with one isotope of each element, but is held at 1.2 W/(m K).", "By the fitted force constants, the lowest optical mode at Γ is 89 cm⁻¹, moving the atoms mostly perpendicular to c, with 77% of its kinetic energy on P (44% on P1 and 26% on P2) and 23% on Be (16% on Be2); and the lowest mode of the waves that double the cell, at Z, is 92 cm⁻¹, moving the atoms mostly perpendicular to c, with 68% of its kinetic energy on P (30% on P3 and 20% on P2) and 32% on Be (11% on Be3 and 11% on Be2). A mode can be low because its atoms are heavy, so these shares needn't show which atom is held most loosely.", "A separate calculation of its harmonic spectrum, by frozen waves, found no imaginary mode at its own wavevectors.", "The remaining notes are on the crystal's structure and ground state.", "Learned potentials relaxed some other structures of this formula and put them higher, and DFT didn't calculate them, so one may still be lower."]}, "run_times": {"this_property": ["Drawing of randomly displaced supercells: 6 s on 4 vCPUs (Intel Xeon).", "r²SCAN single point, 40 runs: from 7 s (120 atoms, 6 k-points) to 93 s (200 atoms, 12 k-points) on 16 vCPUs, summing to 16 min.", "r²SCAN DFPT permittivity and Born charges with their ground state (40 atoms, 75 k-points, further k-points of its own for the field's response): 77 s on 16 vCPUs (Intel Xeon).", "phono3py and FourPhonon, phonon Boltzmann transport with three-phonon scattering and randomly sampled four-phonon processes, after a fit of force constants to given forces (40 atoms, 125 three-phonon q-points): 6.7 min on 16 vCPUs (AMD EPYC).", "Together these used 6.3 vCPU-hours."]}}